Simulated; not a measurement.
{"material": "Pm-3m K₃OI(100) on Pbam PbZrO₃(001)", "family": "junctions of semiconductors and insulators", "design": {"substrate": "PbZrO3", "film": "K3OI", "fit": 1}, "method": "One abrupt interface between two stoichiometric slabs in vacuum, at 0 K, with the film strained to the substrate. Indices are on the axes of each space group's standard setting. Each crystal was relaxed beforehand in r²SCAN+rVV10 in VASP. The learned potential PET-MAD ranked its faces and endings, and with D3 chose the arrangement, and but for magnetic metals and some other magnets set the film's thinning and inner displacements and each slab's far face, which DFT holds as they are. r²SCAN+rVV10 in our DFT code (PAW, 480 eV, dipole correction) relaxed up to 6 Å on each side of the interface, and the same atoms of each slab alone, for up to three pairs of endings. The values are those of the pair with the highest work of separation less the cost of its two cuts, which is the potential's less what the bare slabs gain in DFT. Band edges are those of the unstrained bulk crystals in HSE06, plus any spin–orbit shift from r²SCAN in VASP, lined up by the atoms' potentials in each slab's middle, and followed to the interface along any field there.", "check_against_measurements": {"summary": "The valence offsets were compared with published measurements on 103 pairs, whatever face was measured, and the conduction offsets on 40, many of them derived from measured gaps. They were 0.91 and 0.93 eV off (root mean square). Half of the valence offsets were within 0.38 eV, but 19 missed by over 1 eV, and the worst by 3.9 eV. Sorted afterwards, those with a face that is said to be made neutral by a partly filled plane, or with a warning of a field, did no better than predicting no change, and those with a gap of over 6 eV were about 1.2 eV off. The work and the dipole are unchecked. About a fifth of the library was added after this comparison: most of its magnets, ordered alloys and semimetals, every crystal of over 24 atoms, and those with Pr, Nd or a noble gas.", "properties": {"valence offset": {"bar": "missed, with a mean error in a change of 0.92 eV, against a bar of 0.35 and 1.76 for predicting no change", "least_change_taken_as_resolved": "0.95 eV"}, "conduction offset": {"bar": "missed, with a mean error in a change of 0.70 eV, against a bar of 0.35 and 1.42 for predicting no change", "least_change_taken_as_resolved": "0.95 eV"}}}, "warnings": ["Only those faces of PbZrO₃ that have small cells were tried, so it may have one of lower energy.", "Nothing tests how far the two crystals would react in time, or whether this interface could be grown. Other faces, endings or oxygen contents can give very different values."], "caution": "Some of these results are doubtful; see the notes after them.", "substrate": {"formula": "PbZrO3", "space_group": "Pbam", "lattice_lengths_A": [5.88, 11.804, 8.193], "face": "(001)", "cells_in_the_ending": 1, "outer_planes_before_relaxing": "O₄, Zr₄O₄ at 0.5 Å, Pb₄O₄ at 2.4 Å", "on_the_relaxed_bare_face": "each element's outermost atom lies at a depth of 0.0 Å for O, 0.6 Å for Zr and 1.9 Å for Pb", "hse06_gap_eV": 3.53, "r2scan_rvv10_gap_without_spin_orbit_coupling_eV": 3.12, "spin_orbit_coupling_included": true, "bare_ionisation_energy_eV": 5.9, "bare_electron_affinity_eV": 2.37}, "film": {"formula": "K3OI", "space_group": "Pm-3m", "lattice_lengths_A": [5.258, 5.258, 5.258], "face": "(100)", "cells_in_the_ending": 1, "outer_planes_before_relaxing": "K₂O, KI at 2.6 Å", "on_the_relaxed_bare_face": "each element's outermost atom lies at a depth of 0.0 Å for K, 0.1 Å for O and 2.6 Å for I", "note": "The lattice lengths are the unstrained crystal's, and the bare levels the strained film's.", "hse06_gap_eV": 2.36, "r2scan_rvv10_gap_without_spin_orbit_coupling_eV": 1.57, "spin_orbit_coupling_included": true, "bare_ionisation_energy_eV": 3.31, "bare_electron_affinity_eV": 0.95}, "fit": "5 cells of K₃OI(100) on 2 of PbZrO₃(001), with [02-1] along [100], in 138.8 Å² and 340 atoms; the film is strained by +0.4% and +0.0% in the plane and +0.1% along its normal", "values": {"valence_offset_eV": 0.42, "conduction_offset_eV": -0.75, "work_of_separation_J_per_m2": 1.93, "shortest_distance_across_A": 1.96, "interface_dipole_eV": -2.17, "alignment": "straddling (type I), with the lower conduction edge in K₃OI and the higher valence edge in K₃OI"}, "standard_errors": {"work_of_separation_J_per_m2": 0.02, "valence_offset_eV": 0.05, "conduction_offset_eV": 0.05, "interface_dipole_eV": 0.01, "shortest_distance_across_A": 0.01}, "definitions": {"valence_offset_eV": "The film's valence edge less the substrate's.", "conduction_offset_eV": "The film's conduction edge less the substrate's.", "work_of_separation_J_per_m2": "The energy to part the interface into two relaxed slabs, with the film still strained.", "shortest_distance_across_A": "The shortest distance between an atom of the substrate and one of the film.", "interface_dipole_eV": "How far joining raises the film's levels against the substrate's, from where a common vacuum level puts them.", "standard_errors": "Rough allowances for tied endings, a field in a slab, charge in r²SCAN's bands or a semimetal's gap on the k-mesh. They aren't statistical, and leave out the method's own error."}, "search": ["the learned potential PET-MAD, with D3's dispersion, relaxed 48 placings of 6 pairs of endings, and has a work of separation of 1.96 J/m² for this one", "PbZrO₃ ends, before relaxing and in one cell of its face, in O₄, Zr₄O₄ at 0.5 Å, Pb₄O₄ at 2.4 Å", "K₃OI ends, before relaxing and in one cell of its face, in K₂O, KI at 2.6 Å"], "other_endings": ["in the same DFT with PbZrO₃ ending in Zr₄O₄, O₄ at 0.5 Å, Pb₄O₄ at 2.3 Å, which ranks 0.05 J/m² behind: valence offset +0.51 eV, conduction offset −0.66 eV, dipole −2.14 eV and work of separation 1.88 J/m², with a bare ionisation energy of 5.96 eV for PbZrO₃ and O–Zr nearest across (its joined cell's furthest atom, of K, moved 2.37 Å; less sure, for a rearranged joined cell and the start of a reaction or of mixing)", "in the same DFT with PbZrO₃ ending in Pb₄O₄, Zr₄O₄ at 1.9 Å, O₄ at 2.3 Å, which ranks 1.13 J/m² behind: valence offset +0.70 eV, conduction offset −0.48 eV, dipole −1.36 eV and work of separation 0.82 J/m², with a bare ionisation energy of 5.37 eV for PbZrO₃ and O–Pb nearest across (its joined cell's furthest atom, of K, moved 1.19 Å; less sure, for the start of a reaction or of mixing)", "another pair of endings ties with the first, in this ranking or in the potential's alone, so its values could have come first"], "bonding": "shortest distance across 1.96 Å (O–Zr, the film's atom first); contacts within 1.17 times their covalent radii and 0.7 Å of both atoms' shortest: O–Zr 3.6 per nm² at 1.96–2.04 Å, K–O 23.8 per nm² at 2.47–3.14 Å", "structure": {"cell_A": [[11.761, 0.0, 0.0], [0.0, 11.804, 0.0], [0.0, 0.0, 57.6]], "symbols": "Pb Pb Pb Pb O O O O O O O O Zr Zr Zr Zr O O O O Pb Pb Pb Pb O O O O O O O O Zr Zr Zr Zr O O O O Pb Pb Pb Pb O O O O O O O O Zr Zr Zr Zr O O O O Pb Pb Pb Pb O O O O O O O O Zr Zr Zr Zr O O O O Pb Pb Pb Pb O O O O O O O O Zr Zr Zr Zr O O O O Pb Pb Pb Pb O O O O O O O O Zr Zr Zr Zr O O O O Pb Pb Pb Pb O O O O O O O O Zr Zr Zr Zr O O O O Pb Pb Pb Pb O O O O O O O O Zr Zr Zr Zr O O O O Pb Pb Pb Pb O O O O O O O O Zr Zr Zr Zr O O O O Pb Pb Pb Pb O O O O O O O O Zr Zr Zr Zr O O O O Pb Pb Pb Pb O O O O O O O O Zr Zr Zr Zr O O O O Pb Pb Pb Pb O O O O O O O O Zr Zr Zr Zr O O O O K I K K O K I K K O K I K K O K I K K O K I K K O K I K K O K I K K O K I K K O K I K K O K I K K O K I K K O K I K K O K I K K O K I K K O K I K K O K I K K O K I K K O K I K K O K I K K O K I K K O", "substrate_atoms": 240, "positions_from_the_learned_potential_A": [[0.82, 1.59, 7.08], [4.79, 10.03, 7.42], [3.76, 4.32, 7.08], [1.85, 7.67, 7.43], [1.24, 9.85, 7.39], [4.61, 2.26, 7.55], [4.18, 7.85, 7.39], [1.67, 3.64, 7.55], [0.28, 0.32, 8.98], [3.23, 5.58, 8.98], [0.26, 6.09, 9.22], [3.19, 11.62, 9.21], [4.49, 7.27, 9.35], [1.43, 4.41, 9.49], [4.36, 1.49, 9.49], [1.54, 10.44, 9.35], [5.47, 9.19, 9.49], [0.03, 3.01, 9.99], [2.97, 2.89, 9.99], [2.53, 8.52, 9.49], [1.24, 1.54, 11.47], [4.63, 10.25, 11.49], [4.18, 4.36, 11.47], [1.69, 7.46, 11.48], [1.18, 10.56, 11.42], [4.71, 1.02, 11.5], [4.12, 7.15, 11.42], [1.77, 4.88, 11.5], [0.18, 2.82, 13.26], [5.7, 8.99, 13.26], [2.76, 8.72, 13.26], [3.12, 3.09, 13.26], [1.42, 4.43, 13.52], [4.46, 7.37, 13.52], [1.52, 10.34, 13.52], [4.36, 1.47, 13.52], [0.0, 5.9, 13.7], [2.94, 0.0, 13.7], [0.0, 0.0, 13.91], [2.94, 5.9, 13.91], [1.19, 1.45, 15.57], [4.69, 10.35, 15.57], [4.13, 4.45, 15.57], [1.75, 7.35, 15.57], [1.32, 9.95, 15.57], [4.56, 1.86, 15.57], [4.26, 7.76, 15.57], [1.62, 4.04, 15.57], [0.0, 0.0, 17.23], [2.94, 5.9, 17.23], [0.0, 5.9, 17.43], [2.94, 0.0, 17.43], [4.46, 7.37, 17.61], [1.42, 4.43, 17.61], [4.36, 1.47, 17.61], [1.52, 10.34, 17.61], [5.7, 8.99, 17.88], [0.18, 2.82, 17.88], [3.12, 3.09, 17.88], [2.76, 8.72, 17.88], [1.23, 1.52, 19.66], [4.65, 10.28, 19.66], [4.17, 4.38, 19.66], [1.71, 7.42, 19.66], [1.18, 10.69, 19.66], [4.7, 1.11, 19.66], [4.12, 7.01, 19.66], [1.76, 4.79, 19.66], [0.18, 2.82, 21.45], [5.7, 8.99, 21.45], [2.76, 8.72, 21.45], [3.12, 3.09, 21.45], [1.42, 4.43, 21.72], [4.46, 7.37, 21.72], [1.52, 10.34, 21.72], [4.36, 1.47, 21.72], [0.0, 5.9, 21.9], [2.94, 0.0, 21.9], [0.0, 0.0, 22.1], [2.94, 5.9, 22.1], [1.19, 1.45, 23.76], [4.69, 10.35, 23.76], [4.13, 4.45, 23.76], [1.75, 7.35, 23.76], [1.32, 9.95, 23.76], [4.56, 1.86, 23.76], [4.26, 7.76, 23.76], [1.62, 4.04, 23.76], [0.0, 0.0, 25.42], [2.94, 5.9, 25.42], [11.76, 5.91, 25.64], [2.94, 11.8, 25.53], [4.46, 7.39, 25.82], [1.44, 4.47, 25.81], [4.35, 1.48, 25.77], [1.52, 10.36, 25.78], [5.72, 8.98, 26.06], [0.16, 2.83, 26.04], [3.03, 3.0, 26.02], [2.73, 8.71, 26.07], [1.42, 1.92, 27.74], [4.8, 10.16, 27.92], [4.17, 4.65, 28.17], [1.77, 7.47, 27.96], [1.25, 10.74, 27.83], [4.52, 1.05, 27.8], [4.12, 7.12, 27.87], [1.67, 4.46, 27.9], [0.07, 2.79, 29.8], [5.79, 8.97, 29.78], [2.77, 8.87, 29.76], [3.1, 2.96, 29.94], [1.47, 4.4, 30.14], [4.38, 7.46, 30.11], [1.44, 10.5, 29.71], [4.38, 1.39, 29.69], [11.76, 5.84, 30.31], [2.95, 11.79, 30.34], [11.75, 11.78, 30.46], [2.93, 5.88, 30.02], [6.7, 1.59, 7.08], [10.67, 10.03, 7.42], [9.64, 4.32, 7.08], [7.73, 7.67, 7.43], [7.12, 9.85, 7.39], [10.49, 2.26, 7.55], [10.07, 7.85, 7.39], [7.55, 3.64, 7.55], [6.16, 0.32, 8.98], [9.11, 5.58, 8.98], [6.14, 6.09, 9.22], [9.07, 11.62, 9.21], [10.37, 7.27, 9.35], [7.31, 4.41, 9.49], [10.24, 1.49, 9.49], [7.42, 10.44, 9.35], [11.35, 9.19, 9.49], [5.91, 3.01, 9.99], [8.85, 2.89, 9.99], [8.41, 8.52, 9.49], [7.12, 1.54, 11.47], [10.51, 10.25, 11.49], [10.06, 4.36, 11.47], [7.57, 7.46, 11.48], [7.06, 10.56, 11.42], [10.59, 1.02, 11.5], [10.0, 7.15, 11.42], [7.65, 4.88, 11.5], [6.06, 2.82, 13.26], [11.58, 8.99, 13.26], [8.64, 8.72, 13.26], [9.0, 3.09, 13.26], [7.3, 4.43, 13.52], [10.34, 7.37, 13.52], [7.4, 10.34, 13.52], [10.24, 1.47, 13.52], [5.88, 5.9, 13.7], [8.82, 0.0, 13.7], [5.88, 0.0, 13.91], [8.82, 5.9, 13.91], [7.07, 1.45, 15.57], [10.57, 10.35, 15.57], [10.01, 4.45, 15.57], [7.63, 7.35, 15.57], [7.2, 9.95, 15.57], [10.44, 1.86, 15.57], [10.14, 7.76, 15.57], [7.5, 4.04, 15.57], [5.88, 0.0, 17.23], [8.82, 5.9, 17.23], [5.88, 5.9, 17.43], [8.82, 0.0, 17.43], [10.34, 7.37, 17.61], [7.3, 4.43, 17.61], [10.24, 1.47, 17.61], [7.4, 10.34, 17.61], [11.58, 8.99, 17.88], [6.06, 2.82, 17.88], [9.0, 3.09, 17.88], [8.64, 8.72, 17.88], [7.11, 1.52, 19.66], [10.53, 10.28, 19.66], [10.05, 4.38, 19.66], [7.59, 7.42, 19.66], [7.06, 10.69, 19.66], [10.59, 1.11, 19.66], [10.0, 7.01, 19.66], [7.64, 4.79, 19.66], [6.06, 2.82, 21.45], [11.58, 8.99, 21.45], [8.64, 8.72, 21.45], [9.0, 3.09, 21.45], [7.3, 4.43, 21.72], [10.34, 7.37, 21.72], [7.4, 10.34, 21.72], [10.24, 1.47, 21.72], [5.88, 5.9, 21.9], [8.82, 0.0, 21.9], [5.88, 0.0, 22.1], [8.82, 5.9, 22.1], [7.07, 1.45, 23.76], [10.57, 10.35, 23.76], [10.01, 4.45, 23.76], [7.63, 7.35, 23.76], [7.2, 9.95, 23.76], [10.44, 1.86, 23.76], [10.14, 7.76, 23.76], [7.5, 4.04, 23.76], [5.88, 0.0, 25.42], [8.82, 5.9, 25.42], [5.85, 5.89, 25.64], [8.81, 0.01, 25.55], [10.33, 7.35, 25.84], [7.27, 4.45, 25.84], [10.24, 1.45, 25.77], [7.4, 10.37, 25.84], [11.58, 8.97, 26.11], [6.05, 2.82, 26.1], [8.98, 3.06, 26.14], [8.69, 8.77, 26.14], [7.21, 1.72, 27.92], [10.36, 9.92, 27.92], [9.94, 4.43, 27.95], [7.66, 7.5, 28.09], [7.13, 10.65, 27.89], [10.55, 0.97, 27.77], [10.06, 7.15, 27.96], [7.62, 4.72, 27.9], [5.94, 2.86, 29.66], [11.71, 8.94, 29.88], [8.74, 8.8, 29.85], [8.93, 2.89, 29.72], [7.23, 4.48, 30.12], [10.33, 7.31, 30.25], [7.38, 10.47, 30.15], [10.37, 1.3, 29.64], [5.8, 5.91, 30.01], [8.88, 0.06, 30.2], [5.85, 0.11, 30.26], [8.8, 5.87, 30.37], [3.89, 9.22, 50.52], [5.06, 0.96, 50.42], [6.25, 10.41, 47.93], [2.71, 11.58, 47.93], [3.9, 9.23, 47.99], [3.89, 9.23, 45.34], [5.07, 0.96, 45.34], [6.24, 10.41, 42.71], [2.71, 11.59, 42.71], [3.89, 9.23, 42.71], [3.89, 9.23, 40.08], [5.07, 0.96, 40.08], [6.24, 10.41, 37.44], [2.71, 11.59, 37.44], [3.89, 9.23, 37.44], [3.98, 8.94, 34.79], [4.95, 0.95, 34.76], [4.57, 10.37, 31.88], [1.52, 1.49, 31.81], [4.3, 7.7, 32.05], [6.24, 4.5, 50.52], [7.42, 8.04, 50.42], [8.61, 5.69, 47.93], [5.06, 6.86, 47.93], [6.25, 4.5, 47.99], [6.24, 4.5, 45.34], [7.42, 8.05, 45.34], [8.59, 5.68, 42.71], [5.07, 6.87, 42.71], [6.24, 4.5, 42.71], [6.24, 4.5, 40.08], [7.42, 8.05, 40.08], [8.59, 5.68, 37.44], [5.07, 6.87, 37.44], [6.24, 4.5, 37.44], [6.21, 4.3, 34.84], [7.34, 7.98, 35.22], [8.66, 5.79, 33.09], [7.05, 7.76, 31.8], [7.1, 4.17, 32.08], [10.95, 6.86, 50.52], [0.36, 10.4, 50.42], [1.55, 8.05, 47.93], [9.76, 9.22, 47.93], [10.95, 6.87, 47.99], [10.95, 6.87, 45.34], [0.36, 10.41, 45.34], [1.54, 8.05, 42.71], [9.77, 9.23, 42.71], [10.95, 6.87, 42.71], [10.95, 6.87, 40.08], [0.36, 10.41, 40.08], [1.54, 8.05, 37.44], [9.77, 9.23, 37.44], [10.95, 6.87, 37.44], [10.74, 7.78, 34.93], [0.63, 10.69, 34.67], [1.6, 7.65, 31.73], [10.2, 10.19, 31.84], [10.44, 7.5, 32.27], [1.54, 2.14, 50.52], [2.71, 5.68, 50.42], [3.9, 3.33, 47.93], [0.35, 4.5, 47.93], [1.54, 2.14, 47.99], [1.54, 2.14, 45.34], [2.71, 5.68, 45.34], [3.89, 3.32, 42.71], [0.36, 4.5, 42.71], [1.54, 2.14, 42.71], [1.54, 2.14, 40.08], [2.71, 5.68, 40.08], [3.89, 3.32, 37.44], [0.36, 4.5, 37.44], [1.54, 2.14, 37.44], [1.63, 2.36, 34.93], [2.86, 5.69, 35.18], [4.28, 4.62, 31.96], [0.21, 5.56, 33.31], [1.49, 4.02, 32.09], [8.6, 11.58, 50.52], [9.77, 3.32, 50.42], [10.96, 0.97, 47.93], [7.41, 2.14, 47.93], [8.6, 11.59, 47.99], [8.59, 11.59, 45.34], [9.77, 3.32, 45.34], [10.95, 0.96, 42.71], [7.42, 2.14, 42.71], [8.59, 11.59, 42.71], [8.59, 11.59, 40.08], [9.77, 3.32, 40.08], [10.95, 0.96, 37.44], [7.42, 2.14, 37.44], [8.59, 11.59, 37.44], [8.19, 11.31, 34.61], [9.85, 3.15, 34.92], [10.3, 3.95, 31.51], [7.33, 1.57, 31.81], [7.4, 10.34, 32.11]], "relaxed_positions_A": [[0.82, 1.59, 7.08], [4.79, 10.03, 7.42], [3.76, 4.32, 7.08], [1.85, 7.67, 7.43], [1.24, 9.85, 7.39], [4.61, 2.26, 7.55], [4.18, 7.85, 7.39], [1.67, 3.64, 7.55], [0.28, 0.32, 8.98], [3.23, 5.58, 8.98], [0.26, 6.09, 9.22], [3.19, 11.62, 9.21], [4.49, 7.27, 9.35], [1.43, 4.41, 9.49], [4.36, 1.49, 9.49], [1.54, 10.44, 9.35], [5.47, 9.19, 9.49], [0.03, 3.01, 9.99], [2.97, 2.89, 9.99], [2.53, 8.52, 9.49], [1.24, 1.54, 11.47], [4.63, 10.25, 11.49], [4.18, 4.36, 11.47], [1.69, 7.46, 11.48], [1.18, 10.56, 11.42], [4.71, 1.02, 11.5], [4.12, 7.15, 11.42], [1.77, 4.88, 11.5], [0.18, 2.82, 13.26], [5.7, 8.99, 13.26], [2.76, 8.72, 13.26], [3.12, 3.09, 13.26], [1.42, 4.43, 13.52], [4.46, 7.37, 13.52], [1.52, 10.34, 13.52], [4.36, 1.47, 13.52], [0.0, 5.9, 13.7], [2.94, 0.0, 13.7], [0.0, 0.0, 13.91], [2.94, 5.9, 13.91], [1.19, 1.45, 15.57], [4.69, 10.35, 15.57], [4.13, 4.45, 15.57], [1.75, 7.35, 15.57], [1.32, 9.95, 15.57], [4.56, 1.86, 15.57], [4.26, 7.76, 15.57], [1.62, 4.04, 15.57], [0.0, 0.0, 17.23], [2.94, 5.9, 17.23], [0.0, 5.9, 17.43], [2.94, 0.0, 17.43], [4.46, 7.37, 17.61], [1.42, 4.43, 17.61], [4.36, 1.47, 17.61], [1.52, 10.34, 17.61], [5.7, 8.99, 17.88], [0.18, 2.82, 17.88], [3.12, 3.09, 17.88], [2.76, 8.72, 17.88], [1.23, 1.52, 19.66], [4.65, 10.28, 19.66], [4.17, 4.38, 19.66], [1.71, 7.42, 19.66], [1.18, 10.69, 19.66], [4.7, 1.11, 19.66], [4.12, 7.01, 19.66], [1.76, 4.79, 19.66], [0.18, 2.82, 21.45], [5.7, 8.99, 21.45], [2.76, 8.72, 21.45], [3.12, 3.09, 21.45], [1.42, 4.43, 21.72], [4.46, 7.37, 21.72], [1.52, 10.34, 21.72], [4.36, 1.47, 21.72], [0.0, 5.9, 21.9], [2.94, 0.0, 21.9], [0.0, 0.0, 22.1], [2.94, 5.9, 22.1], [1.19, 1.45, 23.76], [4.69, 10.35, 23.76], [4.13, 4.45, 23.76], [1.75, 7.35, 23.76], [1.32, 9.95, 23.76], [4.56, 1.86, 23.76], [4.26, 7.76, 23.76], [1.62, 4.04, 23.76], [0.0, 0.0, 25.42], [2.94, 5.9, 25.42], [11.75, 5.9, 25.67], [2.94, 11.8, 25.56], [4.46, 7.38, 25.81], [1.44, 4.47, 25.81], [4.36, 1.48, 25.76], [1.52, 10.35, 25.78], [5.72, 8.98, 26.06], [0.16, 2.82, 26.05], [3.04, 3.0, 26.03], [2.72, 8.7, 26.07], [1.41, 1.88, 27.72], [4.78, 10.17, 27.91], [4.18, 4.63, 28.14], [1.77, 7.44, 27.95], [1.22, 10.74, 27.83], [4.57, 1.04, 27.8], [4.11, 7.12, 27.86], [1.7, 4.48, 27.9], [0.08, 2.8, 29.77], [5.79, 8.97, 29.76], [2.77, 8.88, 29.74], [3.11, 2.97, 29.93], [1.47, 4.4, 30.11], [4.39, 7.45, 30.08], [1.43, 10.48, 29.71], [4.38, 1.38, 29.69], [11.76, 5.84, 30.27], [2.94, 11.78, 30.32], [11.75, 11.79, 30.47], [2.92, 5.89, 30.02], [6.7, 1.59, 7.08], [10.67, 10.03, 7.42], [9.64, 4.32, 7.08], [7.73, 7.67, 7.43], [7.12, 9.85, 7.39], [10.49, 2.26, 7.55], [10.07, 7.85, 7.39], [7.55, 3.64, 7.55], [6.16, 0.32, 8.98], [9.11, 5.58, 8.98], [6.14, 6.09, 9.22], [9.07, 11.62, 9.21], [10.37, 7.27, 9.35], [7.31, 4.41, 9.49], [10.24, 1.49, 9.49], [7.42, 10.44, 9.35], [11.35, 9.19, 9.49], [5.91, 3.01, 9.99], [8.85, 2.89, 9.99], [8.41, 8.52, 9.49], [7.12, 1.54, 11.47], [10.51, 10.25, 11.49], [10.06, 4.36, 11.47], [7.57, 7.46, 11.48], [7.06, 10.56, 11.42], [10.59, 1.02, 11.5], [10.0, 7.15, 11.42], [7.65, 4.88, 11.5], [6.06, 2.82, 13.26], [11.58, 8.99, 13.26], [8.64, 8.72, 13.26], [9.0, 3.09, 13.26], [7.3, 4.43, 13.52], [10.34, 7.37, 13.52], [7.4, 10.34, 13.52], [10.24, 1.47, 13.52], [5.88, 5.9, 13.7], [8.82, 0.0, 13.7], [5.88, 0.0, 13.91], [8.82, 5.9, 13.91], [7.07, 1.45, 15.57], [10.57, 10.35, 15.57], [10.01, 4.45, 15.57], [7.63, 7.35, 15.57], [7.2, 9.95, 15.57], [10.44, 1.86, 15.57], [10.14, 7.76, 15.57], [7.5, 4.04, 15.57], [5.88, 0.0, 17.23], [8.82, 5.9, 17.23], [5.88, 5.9, 17.43], [8.82, 0.0, 17.43], [10.34, 7.37, 17.61], [7.3, 4.43, 17.61], [10.24, 1.47, 17.61], [7.4, 10.34, 17.61], [11.58, 8.99, 17.88], [6.06, 2.82, 17.88], [9.0, 3.09, 17.88], [8.64, 8.72, 17.88], [7.11, 1.52, 19.66], [10.53, 10.28, 19.66], [10.05, 4.38, 19.66], [7.59, 7.42, 19.66], [7.06, 10.69, 19.66], [10.59, 1.11, 19.66], [10.0, 7.01, 19.66], [7.64, 4.79, 19.66], [6.06, 2.82, 21.45], [11.58, 8.99, 21.45], [8.64, 8.72, 21.45], [9.0, 3.09, 21.45], [7.3, 4.43, 21.72], [10.34, 7.37, 21.72], [7.4, 10.34, 21.72], [10.24, 1.47, 21.72], [5.88, 5.9, 21.9], [8.82, 0.0, 21.9], [5.88, 0.0, 22.1], [8.82, 5.9, 22.1], [7.07, 1.45, 23.76], [10.57, 10.35, 23.76], [10.01, 4.45, 23.76], [7.63, 7.35, 23.76], [7.2, 9.95, 23.76], [10.44, 1.86, 23.76], [10.14, 7.76, 23.76], [7.5, 4.04, 23.76], [5.88, 0.0, 25.42], [8.82, 5.9, 25.42], [5.86, 5.89, 25.65], [8.81, 0.01, 25.58], [10.33, 7.35, 25.84], [7.28, 4.44, 25.84], [10.24, 1.45, 25.76], [7.39, 10.36, 25.84], [11.57, 8.98, 26.11], [6.06, 2.81, 26.1], [8.99, 3.07, 26.13], [8.69, 8.77, 26.16], [7.19, 1.64, 27.91], [10.34, 9.95, 27.89], [9.96, 4.44, 27.92], [7.65, 7.46, 28.08], [7.11, 10.7, 27.89], [10.56, 0.98, 27.76], [10.05, 7.12, 27.95], [7.64, 4.75, 27.9], [5.94, 2.85, 29.65], [11.71, 8.94, 29.89], [8.73, 8.8, 29.83], [8.93, 2.89, 29.75], [7.24, 4.46, 30.1], [10.32, 7.31, 30.23], [7.38, 10.46, 30.13], [10.36, 1.31, 29.63], [5.8, 5.91, 30.0], [8.88, 0.06, 30.17], [5.85, 0.11, 30.26], [8.8, 5.88, 30.37], [3.9, 9.24, 50.49], [5.07, 0.98, 50.4], [6.26, 10.43, 47.91], [2.71, 11.6, 47.91], [3.9, 9.25, 47.97], [3.89, 9.25, 45.32], [5.07, 0.99, 45.32], [6.25, 10.43, 42.68], [2.72, 11.61, 42.68], [3.89, 9.25, 42.68], [3.89, 9.25, 40.05], [5.07, 0.99, 40.05], [6.25, 10.43, 37.42], [2.72, 11.61, 37.42], [3.89, 9.25, 37.42], [3.99, 8.96, 34.76], [4.94, 1.0, 34.74], [4.57, 10.35, 31.84], [1.53, 1.51, 31.76], [4.29, 7.69, 32.03], [6.25, 4.52, 50.49], [7.42, 8.06, 50.4], [8.61, 5.71, 47.91], [5.06, 6.88, 47.91], [6.25, 4.53, 47.97], [6.25, 4.53, 45.32], [7.42, 8.07, 45.32], [8.6, 5.71, 42.68], [5.07, 6.89, 42.68], [6.25, 4.53, 42.68], [6.25, 4.53, 40.05], [7.42, 8.07, 40.05], [8.6, 5.71, 37.42], [5.07, 6.89, 37.42], [6.25, 4.53, 37.42], [6.22, 4.35, 34.8], [7.36, 8.02, 35.21], [8.66, 5.8, 33.05], [7.05, 7.75, 31.77], [7.1, 4.18, 32.07], [10.95, 6.88, 50.49], [0.36, 10.42, 50.4], [1.55, 8.07, 47.91], [9.77, 9.24, 47.91], [10.96, 6.89, 47.97], [10.95, 6.89, 45.32], [0.37, 10.43, 45.32], [1.54, 8.07, 42.68], [9.77, 9.25, 42.68], [10.95, 6.89, 42.68], [10.95, 6.89, 40.05], [0.37, 10.43, 40.05], [1.54, 8.07, 37.42], [9.77, 9.25, 37.42], [10.95, 6.89, 37.42], [10.75, 7.74, 34.91], [0.63, 10.66, 34.68], [1.6, 7.62, 31.68], [10.19, 10.18, 31.82], [10.44, 7.47, 32.26], [1.54, 2.16, 50.49], [2.72, 5.7, 50.4], [3.9, 3.35, 47.91], [0.36, 4.52, 47.91], [1.55, 2.17, 47.97], [1.54, 2.17, 45.32], [2.72, 5.71, 45.32], [3.89, 3.35, 42.68], [0.37, 4.53, 42.68], [1.54, 2.17, 42.68], [1.54, 2.17, 40.05], [2.72, 5.71, 40.05], [3.89, 3.35, 37.42], [0.37, 4.53, 37.42], [1.54, 2.17, 37.42], [1.62, 2.37, 34.9], [2.85, 5.72, 35.16], [4.29, 4.61, 31.92], [0.21, 5.55, 33.27], [1.5, 4.02, 32.07], [8.6, 11.6, 50.49], [9.77, 3.34, 50.4], [10.96, 0.99, 47.91], [7.41, 2.16, 47.91], [8.6, 11.61, 47.97], [8.6, 11.61, 45.32], [9.77, 3.35, 45.32], [10.95, 0.99, 42.68], [7.42, 2.17, 42.68], [8.6, 11.61, 42.68], [8.6, 11.61, 40.05], [9.77, 3.35, 40.05], [10.95, 0.99, 37.42], [7.42, 2.17, 37.42], [8.6, 11.61, 37.42], [8.2, 11.34, 34.58], [9.83, 3.16, 34.9], [10.31, 3.99, 31.47], [7.33, 1.56, 31.77], [7.39, 10.34, 32.1]], "largest_force_eV_per_A": 0.052}, "notes_on_the_results": {"warnings": ["The joined cell has rearranged, moving an atom of K in K₃OI by 3.1 Å, and another search could end elsewhere.", "The crystals have begun to react or mix, and the values include that. These atoms have lost at least half of their shortest bonds to their own crystal, and are bonded to the other: 1 K of K₃OI (from O to O)."]}, "run_times": ["structure search with the learned potential PET-MAD and D3 (340 atoms): 2,125 s on 16 vCPUs (AMD EPYC).", "r²SCAN+rVV10 potentials and edges of a bulk crystal in our DFT code, 2 runs (5 to 40 atoms): 9 to 16 s each on 16 vCPUs (AMD EPYC, Intel Xeon).", "HSE06 band edges of a bulk crystal in our DFT code (40 atoms): 50 s on 60 vCPUs (AMD EPYC).", "HSE06 band edges of a bulk crystal in our DFT code (5 atoms): 16 s on 16 vCPUs (Intel Xeon).", "r²SCAN+rVV10 relaxation of a slab in our DFT code, 3 runs (340 atoms): 804 to 2,023 s each on 60 vCPUs (Intel Xeon).", "r²SCAN+rVV10 single point of a slab in our DFT code, 3 runs (340 atoms): 379 to 416 s each on 60 vCPUs (Intel Xeon).", "r²SCAN+rVV10 relaxation of a slab in our DFT code, 4 runs (100 to 240 atoms): 47 to 432 s each on 16 vCPUs (AMD EPYC, Intel Xeon).", "r²SCAN+rVV10 single point of a slab in our DFT code, 4 runs (100 to 240 atoms): 136 to 204 s each on 16 vCPUs (AMD EPYC, Intel Xeon)."]}